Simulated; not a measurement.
{"material": "P6₃/mmc Ru(10-10) on Pna2₁ BeSiN₂(010)", "family": "metals on semiconductors and insulators", "design": {"substrate": "BeSiN2", "film": "Ru", "fit": 1}, "method": "One abrupt interface between two stoichiometric slabs in vacuum, at 0 K, with the film strained to the substrate. Indices are on the axes of each space group's standard setting. Each crystal was relaxed beforehand in r²SCAN+rVV10 in VASP. The learned potential PET-MAD ranked its faces and endings, and with D3 chose the arrangement, and but for magnetic metals and some other magnets set the film's thinning and inner displacements and each slab's far face, which DFT holds as they are. r²SCAN+rVV10 in our DFT code (PAW, 480 eV, dipole correction) relaxed up to 6 Å on each side of the interface, and the same atoms of each slab alone, for up to three pairs of endings. The values are those of the pair with the highest work of separation less the cost of its two cuts, which is the potential's less what the bare slabs gain in DFT. Band edges are those of the unstrained bulk crystals in HSE06, plus any spin–orbit shift from r²SCAN in VASP, lined up by the atoms' potentials in each slab's middle, and followed to the interface along any field there.", "check_against_measurements": {"summary": "The barriers were compared with published measurements on 249 pairs, whatever face was measured and with a pair's two barriers related by its measured gap, and were 0.45 eV off for electrons and 0.53 for holes (root mean square), with the largest misses on wide gaps. Their differences between two substrates under one metal beat predicting none, though for electrons only narrowly without the gaps of over 5 eV, but those between two metals on one substrate didn't: they were 0.44 eV off against 0.38, though 70% of those measured at 0.2 eV or more had the right sign. The works were compared with those of 62 pairs, mostly from liquid drops on ceramics or glass and then raised by 28% (the median by which the solid metals' calculated surface energies exceed their liquids' measured surface tensions), and were 0.76 J/m² too high on average, most of all on nitrides, SiC and diamond, and their differences were worse than predicting none (1.04 against 0.54 J/m²). The dipole is unchecked. Where two metals' barriers were calculated to differ by 0.65 eV or more, the measured difference was typically a third of that, so a ranking of metals is the calculation's, and may not hold in real contacts. The 25 electron barriers that were calculated at 0.6 eV or less, with 1.5 eV or more for holes, were 0.5 eV too low on average. About a fifth of the library was added after this comparison: most of its magnets, ordered alloys and semimetals, every crystal of over 24 atoms, and those with Pr, Nd or a noble gas. Eleven electron barriers with those metals, seven of them Cr's, were then 0.77 eV off, or 0.43 without Cr on BN, which was 2.2 eV too low. Three more were stopped unfinished.", "properties": {"electron barrier": {"bar": "missed, with an error in a change of substrate of 0.63 eV, against a bar of 0.40 and 1.31 for predicting no change", "least_change_taken_as_resolved": "0.65 eV"}, "hole barrier": {"bar": "missed, with an error in a change of substrate of 0.80 eV, against a bar of 0.40 and 1.71 for predicting no change", "least_change_taken_as_resolved": "0.8 eV"}}, "failed": {"a barrier's change between two metals on one substrate": "an error of 0.44 eV, against a bar of 0.40 and 0.38 for predicting no change", "work of separation": "an error in a change of 1.04 J/m², against a bar of 0.45 and 0.54 for predicting no change"}}, "known_limit": "Against measurements of liquid metals on crystals with a gap, this method's works of separation did worse than predicting no change. They are those of ideal, clean faces, and can be many times the measured ones, above all on diamond, SiC and nitrides.", "warnings": ["Nothing tests how far the two crystals would react in time, or whether this interface could be grown. Other faces, endings or oxygen contents can give very different values."], "substrate": {"formula": "BeSiN2", "space_group": "Pna2_1", "lattice_lengths_A": [4.969, 5.739, 4.672], "face": "(010)", "cells_in_the_ending": 1, "outer_planes_before_relaxing": "BeSiN₂, BeSiN₂ at 1.5 Å, BeSiN₂ at 2.9 Å", "on_the_relaxed_bare_face": "each element's outermost atom lies at a depth of 0.0 Å for N, 0.2 Å for Be and 0.2 Å for Si", "hse06_gap_eV": 6.5, "r2scan_rvv10_gap_without_spin_orbit_coupling_eV": 5.76, "spin_orbit_coupling_included": false, "bare_ionisation_energy_eV": 7.65, "bare_electron_affinity_eV": 1.14}, "film": {"formula": "Ru", "space_group": "P6_3/mmc", "lattice_lengths_A": [2.699, 2.699, 4.267], "face": "(10-10)", "cells_in_the_ending": 1, "outer_planes_before_relaxing": "Ru, Ru at 0.8 Å, Ru at 2.3 Å", "note": "The lattice lengths are the unstrained crystal's, and the bare levels the strained film's.", "bare_work_function_eV": 4.89}, "fit": "4 cells of Ru(10-10) on 2 of BeSiN₂(010), with [1-21-3] along [100], in 46.4 Å² and 136 atoms; the film is strained by +4.9% and −3.9% in the plane and +0.2% along its normal", "values": {"electron_barrier_eV": 3.72, "hole_barrier_eV": 2.78, "work_of_separation_J_per_m2": 2.75, "shortest_distance_across_A": 2.03, "interface_dipole_eV": 0.02}, "standard_errors": {"work_of_separation_J_per_m2": 0.04, "electron_barrier_eV": 0.04, "hole_barrier_eV": 0.04, "interface_dipole_eV": 0.09, "shortest_distance_across_A": 0.02}, "definitions": {"electron_barrier_eV": "The substrate's conduction edge less the Fermi level.", "hole_barrier_eV": "The Fermi level less the substrate's valence edge.", "work_of_separation_J_per_m2": "The energy to part the interface into two relaxed slabs, with the film still strained.", "shortest_distance_across_A": "The shortest distance between an atom of the substrate and one of the film.", "interface_dipole_eV": "How far joining raises the film's levels against the substrate's, from where a common vacuum level puts them.", "standard_errors": "Rough allowances for tied endings, a field in a slab, charge in r²SCAN's bands or a semimetal's gap on the k-mesh. They aren't statistical, and leave out the method's own error."}, "search": ["the learned potential PET-MAD, with D3's dispersion, relaxed 32 placings of 2 pairs of endings, and has a work of separation of 2.77 J/m² for this one", "BeSiN₂ ends, before relaxing and in one cell of its face, in BeSiN₂, BeSiN₂ at 1.5 Å, BeSiN₂ at 2.9 Å", "Ru ends, before relaxing and in one cell of its face, in Ru, Ru at 0.8 Å, Ru at 2.3 Å"], "other_endings": ["in the same DFT with BeSiN₂ ending in another arrangement of the same planes, which ranks 0.03 J/m² behind: electron barrier 3.81 eV, hole barrier 2.69 eV, dipole −0.15 eV and work of separation 2.68 J/m², with a bare ionisation energy of 7.73 eV for BeSiN₂ and Ru–N nearest across (its joined cell's furthest atom, of Ru, moved 0.72 Å)", "another pair of endings ties with the first, in this ranking or in the potential's alone, so its values could have come first"], "bonding": "shortest distance across 2.03 Å (Ru–N, the film's atom first); contacts within 1.17 times their covalent radii and 0.7 Å of both atoms' shortest: Ru–N 8.6 per nm² at 2.03–2.36 Å, Ru–Si 10.8 per nm² at 2.32–2.91 Å, Ru–Be 8.6 per nm² at 2.38–2.79 Å", "structure": {"cell_A": [[0.0, 4.969, 0.0], [-9.344, 0.0, 0.0], [0.0, 0.0, 40.96]], "symbols": "N Si Be N N Be Si N N Si Be N N Be Si N N Si Be N N Be Si N N Si Be N N Be Si N N Si Be N N Be Si N N Si Be N N Be Si N N Si Be N N Be Si N N Si Be N N Be Si N N Si Be N N Be Si N N Si Be N N Be Si N N Si Be N N Be Si N N Si Be N N Be Si N Ru Ru Ru Ru Ru Ru Ru Ru Ru Ru Ru Ru Ru Ru Ru Ru Ru Ru Ru Ru Ru Ru Ru Ru Ru Ru Ru Ru Ru Ru Ru Ru Ru Ru Ru Ru Ru Ru Ru Ru", "substrate_atoms": 96, "positions_from_the_learned_potential_A": [[-4.09, 2.9, 6.78], [-2.49, 3.06, 7.01], [-4.77, 4.34, 7.0], [-1.7, 4.52, 6.84], [-1.75, 2.04, 8.17], [-4.67, 2.04, 8.12], [-2.33, 0.42, 8.19], [-4.08, 0.37, 8.22], [-1.75, 4.59, 9.63], [-4.67, 4.54, 9.66], [-2.34, 2.91, 9.69], [-4.1, 2.9, 9.67], [-4.11, 0.42, 11.06], [-2.33, 0.41, 11.08], [-4.67, 2.06, 11.08], [-1.75, 2.09, 11.09], [-4.08, 2.88, 12.49], [-2.33, 2.91, 12.51], [-4.67, 4.56, 12.51], [-1.77, 4.55, 12.53], [-1.77, 2.06, 13.93], [-4.67, 2.07, 13.94], [-2.33, 0.42, 13.95], [-4.08, 0.39, 13.96], [-1.75, 4.58, 15.36], [-4.67, 4.55, 15.38], [-2.33, 2.89, 15.38], [-4.11, 2.91, 15.4], [-4.11, 0.42, 16.8], [-2.33, 0.41, 16.81], [-4.67, 2.06, 16.81], [-1.75, 2.09, 16.83], [-4.08, 2.87, 18.23], [-2.33, 2.91, 18.24], [-4.67, 4.55, 18.24], [-1.77, 4.54, 18.24], [-1.77, 2.06, 19.65], [-4.68, 2.06, 19.67], [-2.34, 0.43, 19.64], [-4.08, 0.38, 19.69], [-1.74, 4.55, 21.05], [-4.67, 4.51, 21.1], [-2.34, 2.89, 21.13], [-4.11, 2.89, 21.12], [-4.05, 0.41, 22.47], [-2.4, 0.51, 22.27], [-4.68, 2.02, 22.52], [-1.7, 2.02, 22.45], [-8.76, 2.9, 6.78], [-7.16, 3.06, 7.01], [-0.1, 4.34, 7.0], [-6.37, 4.52, 6.84], [-6.42, 2.04, 8.17], [-9.34, 2.04, 8.12], [-7.0, 0.42, 8.19], [-8.75, 0.37, 8.22], [-6.42, 4.59, 9.63], [-9.34, 4.54, 9.66], [-7.01, 2.91, 9.69], [-8.78, 2.9, 9.67], [-8.78, 0.42, 11.06], [-7.01, 0.41, 11.08], [-9.34, 2.06, 11.08], [-6.42, 2.09, 11.09], [-8.75, 2.88, 12.49], [-7.01, 2.91, 12.51], [-9.34, 4.56, 12.51], [-6.44, 4.55, 12.53], [-6.44, 2.06, 13.93], [-9.34, 2.07, 13.94], [-7.01, 0.42, 13.95], [-8.75, 0.39, 13.96], [-6.42, 4.58, 15.36], [-9.34, 4.55, 15.38], [-7.01, 2.89, 15.38], [-8.78, 2.91, 15.4], [-8.78, 0.42, 16.8], [-7.01, 0.41, 16.81], [-9.34, 2.06, 16.81], [-6.42, 2.09, 16.83], [-8.75, 2.89, 18.23], [-7.01, 2.91, 18.25], [-9.34, 4.57, 18.22], [-6.44, 4.55, 18.26], [-6.45, 2.08, 19.67], [-9.34, 2.09, 19.68], [-7.01, 0.44, 19.65], [-8.75, 0.41, 19.65], [-6.41, 4.6, 21.08], [-0.0, 4.57, 21.06], [-7.02, 2.94, 21.15], [-8.76, 2.97, 21.16], [-8.69, 0.54, 22.34], [-7.04, 0.56, 22.37], [-9.33, 2.15, 22.6], [-6.41, 2.1, 22.6], [-6.45, 1.23, 34.18], [-6.45, 3.72, 33.51], [-5.27, 0.61, 32.0], [-5.28, 3.09, 31.22], [-6.45, 1.23, 29.64], [-6.44, 3.71, 28.87], [-5.29, 0.6, 27.26], [-5.32, 3.05, 26.5], [-6.52, 1.12, 24.97], [-6.45, 3.58, 24.22], [-8.78, 2.47, 34.18], [-8.78, 4.96, 33.51], [-7.61, 1.85, 32.0], [-7.62, 4.33, 31.22], [-8.79, 2.47, 29.64], [-8.77, 4.95, 28.89], [-7.6, 1.84, 27.32], [-7.61, 4.32, 26.51], [-8.8, 2.48, 24.97], [-8.85, 4.87, 24.26], [-1.77, 3.71, 34.18], [-1.77, 1.23, 33.51], [-0.6, 3.09, 32.0], [-0.61, 0.61, 31.22], [-1.78, 3.71, 29.64], [-1.77, 1.23, 28.89], [-0.59, 3.12, 27.34], [-0.56, 0.65, 26.58], [-1.72, 3.85, 25.09], [-1.76, 1.34, 24.39], [-4.11, 4.95, 34.18], [-4.11, 2.47, 33.51], [-2.94, 4.34, 32.0], [-2.95, 1.85, 31.22], [-4.11, 4.95, 29.64], [-4.13, 2.47, 28.88], [-2.96, 4.32, 27.32], [-2.95, 1.81, 26.6], [-4.14, 0.24, 24.79], [-3.89, 2.83, 24.49]], "relaxed_positions_A": [[-4.09, 2.9, 6.78], [-2.49, 3.06, 7.01], [-4.77, 4.34, 7.0], [-1.7, 4.52, 6.84], [-1.75, 2.04, 8.17], [-4.67, 2.04, 8.12], [-2.33, 0.42, 8.19], [-4.08, 0.37, 8.22], [-1.75, 4.59, 9.63], [-4.67, 4.54, 9.66], [-2.34, 2.91, 9.69], [-4.1, 2.9, 9.67], [-4.11, 0.42, 11.06], [-2.33, 0.41, 11.08], [-4.67, 2.06, 11.08], [-1.75, 2.09, 11.09], [-4.08, 2.88, 12.49], [-2.33, 2.91, 12.51], [-4.67, 4.56, 12.51], [-1.77, 4.55, 12.53], [-1.77, 2.06, 13.93], [-4.67, 2.07, 13.94], [-2.33, 0.42, 13.95], [-4.08, 0.39, 13.96], [-1.75, 4.58, 15.36], [-4.67, 4.55, 15.38], [-2.33, 2.89, 15.38], [-4.11, 2.91, 15.4], [-4.11, 0.42, 16.8], [-2.33, 0.41, 16.81], [-4.67, 2.06, 16.81], [-1.75, 2.09, 16.83], [-4.08, 2.87, 18.24], [-2.33, 2.9, 18.25], [-4.67, 4.55, 18.25], [-1.77, 4.54, 18.25], [-1.77, 2.06, 19.67], [-4.68, 2.06, 19.69], [-2.34, 0.42, 19.66], [-4.08, 0.38, 19.71], [-1.74, 4.55, 21.08], [-4.67, 4.51, 21.13], [-2.35, 2.88, 21.15], [-4.1, 2.89, 21.15], [-4.06, 0.41, 22.5], [-2.41, 0.49, 22.32], [-4.68, 2.03, 22.57], [-1.71, 1.99, 22.48], [-8.76, 2.9, 6.78], [-7.16, 3.06, 7.01], [-0.1, 4.34, 7.0], [-6.37, 4.52, 6.84], [-6.42, 2.04, 8.17], [-9.34, 2.04, 8.12], [-7.0, 0.42, 8.19], [-8.75, 0.37, 8.22], [-6.42, 4.59, 9.63], [-9.34, 4.54, 9.66], [-7.01, 2.91, 9.69], [-8.78, 2.9, 9.67], [-8.78, 0.42, 11.06], [-7.01, 0.41, 11.08], [-9.34, 2.06, 11.08], [-6.42, 2.09, 11.09], [-8.75, 2.88, 12.49], [-7.01, 2.91, 12.51], [-9.34, 4.56, 12.51], [-6.44, 4.55, 12.53], [-6.44, 2.06, 13.93], [-9.34, 2.07, 13.94], [-7.01, 0.42, 13.95], [-8.75, 0.39, 13.96], [-6.42, 4.58, 15.36], [-9.34, 4.55, 15.38], [-7.01, 2.89, 15.38], [-8.78, 2.91, 15.4], [-8.78, 0.42, 16.8], [-7.01, 0.41, 16.81], [-9.34, 2.06, 16.81], [-6.42, 2.09, 16.83], [-8.76, 2.88, 18.24], [-7.01, 2.91, 18.25], [-9.34, 4.56, 18.24], [-6.44, 4.55, 18.26], [-6.45, 2.08, 19.68], [-9.34, 2.08, 19.7], [-7.0, 0.44, 19.67], [-8.76, 0.41, 19.67], [-6.41, 4.6, 21.1], [-0.0, 4.57, 21.09], [-7.02, 2.94, 21.18], [-8.76, 2.96, 21.17], [-8.68, 0.54, 22.37], [-7.03, 0.58, 22.39], [-9.33, 2.14, 22.63], [-6.4, 2.12, 22.6], [-6.45, 1.22, 34.24], [-6.45, 3.71, 33.57], [-5.27, 0.6, 32.06], [-5.28, 3.08, 31.28], [-6.45, 1.22, 29.7], [-6.46, 3.69, 28.94], [-5.29, 0.56, 27.32], [-5.32, 3.02, 26.56], [-6.52, 1.09, 25.08], [-6.47, 3.56, 24.26], [-8.78, 2.46, 34.24], [-8.78, 4.95, 33.57], [-7.61, 1.84, 32.06], [-7.62, 4.33, 31.28], [-8.78, 2.46, 29.7], [-8.77, 4.95, 28.95], [-7.6, 1.83, 27.37], [-7.61, 4.31, 26.58], [-8.79, 2.51, 25.02], [-8.8, 4.91, 24.31], [-1.77, 3.7, 34.24], [-1.77, 1.22, 33.57], [-0.6, 3.09, 32.06], [-0.61, 0.6, 31.28], [-1.78, 3.7, 29.7], [-1.77, 1.23, 28.94], [-0.6, 3.11, 27.4], [-0.58, 0.64, 26.64], [-1.66, 3.9, 25.12], [-1.77, 1.35, 24.43], [-4.11, 4.95, 34.24], [-4.11, 2.47, 33.57], [-2.94, 4.33, 32.06], [-2.95, 1.84, 31.28], [-4.11, 4.95, 29.7], [-4.13, 2.46, 28.93], [-2.95, 4.31, 27.38], [-2.97, 1.8, 26.63], [-4.17, 0.29, 24.85], [-3.85, 2.91, 24.55]], "largest_force_eV_per_A": 0.068}, "run_times": ["structure search with the learned potential PET-MAD and D3 (136 atoms): 300 s on 16 vCPUs (Intel Xeon).", "r²SCAN+rVV10 potentials and edges of a bulk crystal in our DFT code (16 atoms): 6 s on 16 vCPUs (AMD EPYC).", "HSE06 band edges of a bulk crystal in our DFT code (16 atoms): 7 s on 16 vCPUs (AMD EPYC).", "r²SCAN+rVV10 relaxation of a slab in our DFT code, 5 runs (40 to 136 atoms): 48 to 406 s each on 16 vCPUs (AMD EPYC, Intel Xeon).", "r²SCAN+rVV10 single point of a slab in our DFT code, 5 runs (40 to 136 atoms): 46 to 369 s each on 16 vCPUs (AMD EPYC)."]}